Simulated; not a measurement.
{"material": "epitaxial Ba₀.₇₅Sr₀.₂₅O on Si(001), with 4 added O atoms", "what": "A dielectric film's permittivity, and the inverse capacitance of its ideal interface, calculated in r²SCAN+rVV10", "check_against_measurements": "Neither the interface capacitance nor the permittivity was checked against measurements on such a channel. On six capacitors the same method's interface capacitance failed its check, doing worse than guessing. So it is only this model interface's, and shouldn't be taken for a real device's.", "starting_cell": "A slab has 21 Å of the channel, at r²SCAN's lattice from VASP, under 17 Å of the insulator, in a cell of 59 Å² with vacuum on both sides. Hydrogen closes the channel's back, and one of its deep planes is held. An ordered cell stands in for Ba₀.₇₅Sr₀.₂₅O. The film's crystal is of the Fm-3m type, strained in the plane by -0.4%. The channel's top atoms form rows of dimers, with half a layer of Sr in their troughs, and the film begins and ends with a plane of its alkaline-earth oxide. The interface has no added oxygen, or one O on each atom of a dimer (four a cell), or one within each dimer too (six). Each was started at three shifts. r²SCAN in our DFT code (PAW, 500 eV) relaxed 9 slabs, to 0.04 eV/Å. The lowest sound one with each amount of oxygen is kept. This one is 0.2 eV above the lowest that was kept, in r²SCAN, with oxygen priced where Si and quartz coexist. The runs that made it aren't among those below.", "relaxation": "r²SCAN+rVV10 in our DFT code relaxed that cell again, to 0.01 eV/Å, on r²SCAN's lattice, at which it leaves the channel in slight tension (about 0.6% in Ge), with no spin and with only its lowest 3 Å held. No atom moved more than 0.26 Å. It wasn't searched for unstable modes.", "warnings": ["The channel is only about 2 to 3 nm thick, so it is a quantum well and not a wafer's inversion layer. The inverse capacitance includes the carriers' depth in it, and so depends on its thickness, on their sign and density, and on whether the interface holds them. In many such cells they spread through the whole well.", "The k-mesh is too coarse to resolve the subbands away from Γ, or any other valleys, and there is no spin–orbit coupling. Neither effect was tested."], "definitions": "The permittivity is along the film's normal. For a film of thickness t, 1/C per area is t/(ε ε₀) plus this one interface's inverse capacitance, and a capacitor's other interface adds its own. t counts from an arbitrary plane between the two sides, at the height 28.40 Å in the structure below, and each Å by which that plane is moved into the film adds 11.29/ε m²/F. A negative value only means that the film acts thinner than t. The added oxide thickness is the same quantity in Å of SiO₂. The channel's quantum capacitance is left out, and is a further term in series, which can be far larger.", "with_relaxed_ions": {"method": "r²SCAN+rVV10, on 4×4 k-points with 0.026 eV of Fermi–Dirac smearing. A charged sheet over the film draws in 3×10¹² electrons per cm², and the values come from a straight line through the potential's change in the film. The ions relax in its field, at 0 K, with the film free along its normal and in shear but clamped in its plane. Constant forces cancel those that the first relaxation left.", "program": "Our DFT code (PAW, 500 eV)", "known_error": "The inverse capacitance depends on the model by several m²/F. Two of CaF₂ on Si(111), with 20 and 30 Å of Si, differ by 3.2. Four of SiO₂ on Si(001), with different bonding, were nearly 5 apart in a trial, which missed our bar of 2.9. The permittivity's error is unknown here. In thicker, unstrained crystalline films on metals it was a median of 4% from measurements, but four of five above 30 were 18 to 110% too high.", "warnings": ["Some of these results are doubtful; see the notes after them."], "why_null": "The film is too thin or uneven for one permittivity, which varies by 87% in its middle. The inverse capacitance's own estimated error is 1.2 m²/F.", "errors_from_the_lines_bend_and_any_leak_alone": {"permittivity": 60.0, "inverse_capacitance_m2_per_F": 1.0}, "static_permittivity": null, "inverse_interface_capacitance_m2_per_F": null, "added_oxide_thickness_A": null, "notes_on_the_results": {"warnings": ["The gate stack's results may be inaccurate because the permittivity varies by 87.2% near the middle of the film. Use a thicker film of one material.", "So high a permittivity rests on a soft mode, and is very sensitive to the lattice and the temperature."]}}, "with_frozen_ions": {"method": "r²SCAN+rVV10, on 4×4 k-points with 0.026 eV of Fermi–Dirac smearing. A charged sheet over the film draws in 3×10¹² electrons per cm², and the values come from a straight line through the potential's change in the film. The ions are frozen.", "program": "Our DFT code (PAW, 500 eV)", "known_error": "The inverse capacitance depends on the model by several m²/F. Two of CaF₂ on Si(111), with 20 and 30 Å of Si, differ by 3.2. Four of SiO₂ on Si(001), with different bonding, were nearly 5 apart in a trial, which missed our bar of 2.9. The permittivity's error is unknown here. In thicker, unstrained crystalline films on metals it was 5% too high on average.", "errors_from_the_lines_bend_and_any_leak_alone": {"permittivity": 0.03, "inverse_capacitance_m2_per_F": 0.2}, "electronic_permittivity": 3.88, "inverse_interface_capacitance_m2_per_F": 7.5, "added_oxide_thickness_A": 2.6}, "structure": {"about": "As relaxed above.", "cell_in_the_plane_A": [[7.693, 0.0], [0.0, 7.693]], "symbols": "Si Si Si Si Si Si Si Si Si Si Si Si Si Si Si Si Si Si Si Si Si Si Si Si Si Si Si Si Si Si Si Si Si Si Si Si Si Si Si Si Si Si Si Si Si Si Si Si Si Si Si Si Si Si Si Si Si Si Si Si Si Si Si Si H H H H H H H H O O O O Sr Sr Ba Ba O Ba O Ba O O O Ba O Sr O Ba O Sr Ba Ba O Ba O Ba O O O Ba O Sr O Ba O Sr Ba Ba O Ba O Ba O O O Ba O Sr O Ba O Sr", "positions_A": "0.68 3.85 27.77; 0.64 0.00 27.69; 3.17 0.00 27.77; 3.20 3.84 27.69; 0.14 5.75 26.41; 0.14 1.94 26.41; 3.71 5.79 26.41; 3.71 1.90 26.41; 1.92 5.77 24.90; 1.92 1.92 24.90; 5.77 5.77 25.19; 5.77 1.92 25.19; 1.93 3.84 23.59; 1.91 0.00 23.59; 5.77 0.00 23.80; 5.76 3.84 23.80; -0.05 3.85 22.34; -0.06 0.00 22.33; 3.89 0.00 22.34; 3.90 3.84 22.33; -0.03 5.77 20.98; -0.03 1.92 20.98; 3.88 5.77 20.98; 3.88 1.92 20.98; 1.92 5.77 19.65; 1.92 1.92 19.65; 5.77 5.77 19.59; 5.77 1.92 19.59; 1.92 3.85 18.28; 1.92 0.00 18.28; 5.77 0.00 18.24; 5.77 3.85 18.24; 0.01 3.85 16.90; 0.01 0.00 16.90; 3.83 0.00 16.90; 3.83 3.85 16.90; 0.01 5.77 15.54; 0.01 1.92 15.54; 3.84 5.77 15.54; 3.84 1.92 15.54; 1.92 5.77 14.18; 1.92 1.92 14.18; 5.77 5.77 14.19; 5.77 1.92 14.19; 1.92 3.85 12.82; 1.92 0.00 12.82; 5.77 0.00 12.83; 5.77 3.85 12.83; 0.00 3.85 11.47; 0.00 0.00 11.47; 3.85 0.00 11.47; 3.85 3.85 11.47; 0.00 5.77 10.11; 0.00 1.92 10.11; 3.85 5.77 10.11; 3.85 1.92 10.11; 1.92 5.77 8.76; 1.92 1.92 8.76; 5.77 5.77 8.75; 5.77 1.92 8.75; 1.92 3.85 7.41; 1.92 0.00 7.41; 5.77 0.00 7.41; 5.77 3.85 7.41; 0.80 3.85 6.50; 3.05 3.85 6.50; 0.80 0.00 6.50; 3.05 0.00 6.50; 4.64 0.00 6.50; 6.90 0.00 6.50; 4.64 3.85 6.50; 6.90 3.85 6.50; -0.19 3.85 29.17; -0.30 -0.01 29.02; 4.03 0.01 29.17; 4.14 3.83 29.02; 5.76 5.76 29.17; 5.78 1.92 29.17; 1.92 5.74 45.25; 1.92 1.89 45.25; 0.00 7.66 45.17; 5.77 5.73 45.25; 3.84 3.81 45.17; 5.77 1.89 45.25; 0.00 3.82 44.97; 3.84 7.66 44.97; 1.93 5.74 42.64; 0.00 7.65 42.55; 1.91 1.90 42.64; 0.00 3.80 42.56; 5.78 1.89 42.63; 3.84 3.81 42.55; 5.76 5.74 42.63; 3.84 7.65 42.56; 1.92 5.72 39.84; 1.92 1.88 39.84; -0.01 7.65 39.81; 5.76 5.72 39.84; 3.85 3.80 39.81; 5.77 1.88 39.84; -0.01 3.82 39.77; 3.86 7.66 39.77; 2.00 5.82 37.19; -0.01 7.64 37.11; 1.84 1.97 37.19; -0.04 3.76 37.14; 5.80 1.93 37.11; 3.85 3.80 37.11; 5.73 5.77 37.11; 3.88 7.61 37.14; 1.92 5.70 34.48; 1.92 1.86 34.48; -0.03 7.64 34.36; 5.76 5.72 34.33; 3.87 3.79 34.36; 5.77 1.87 34.33; -0.02 3.81 34.40; 3.86 7.65 34.40; 1.95 5.76 31.90; 0.13 7.64 31.66; 1.89 1.91 31.90; 0.13 3.76 31.72; 5.85 1.99 31.53; 3.71 3.80 31.66; 5.69 5.83 31.53; 3.71 7.60 31.72"}, "run_times": ["r²SCAN+rVV10 relaxation of the stack in our DFT code (126 atoms): 445 s on 16 vCPUs (AMD EPYC).", "r²SCAN+rVV10 gating of the stack with frozen ions in our DFT code (126 atoms): 777 s on 16 vCPUs (AMD EPYC).", "r²SCAN+rVV10 gating of the stack with relaxed ions in our DFT code (126 atoms): 1,559 s on 32 vCPUs (AMD EPYC)."]}